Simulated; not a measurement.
{"reaction": "RhH(CO)4 + HCOOH → Rh(HCOO)(CO)4 + H2", "what": "Protolysis in the gas: the HCOO of HCOOH takes the place of H on Rh, and that leaves with its H.", "abbreviations": {"HCOO": "formate"}, "about": "One reaction of two uncharged molecules in the gas. The first is a precursor for atomic layer or chemical vapour deposition, a fragment of one or the product of its earlier exchanges, and the other a co-reactant, etchant, by-product or radical that it may meet. Such reactions run where doses overlap, and are only analogues of those on a surface. The reaction was listed by rule, so the same pair may react faster in another way, and its molecules may never have been made. Each is taken as a monomer, though some, such as BH3 and many of Al's, dimerise. Formulas show which atoms are joined, and no multiple bonds.", "method": {"program": "PySCF 2.15.1, in Gaussian basis sets with density fitting. Elements beyond Kr have scalar-relativistic core potentials, and lighter ones no relativity.", "search": "The learned potential OrbMol-v2 searched each molecule's shapes, conformers and spins. It sought the path from random guesses with the bonds half made, and by drawing the free molecules together, and followed each saddle down on both sides. Isomers of one complex are taken to interconvert freely.", "structures": "The lowest few forms of each molecule and the lowest path's saddles were relaxed in ωB97X-D3(BJ), in def2-TZVP with def2-SVP on C and H. So were that path's intermediates, and the reactants' complex and the deepest one where the potential binds them by over 34 kJ/mol, in one whole spin. That functional also gave the harmonic vibrations (by finite differences), the dipoles, the Mayer bond orders and the Hirshfeld charges, whose free atoms are spherical, spin-restricted Hartree–Fock ones.", "energies": "Single points on those structures in def2-TZVPD, with no counterpoise correction. ωB97M-V is the main method, and each molecule has the spin that is lowest in it. Open shells are unrestricted, and so is a singlet saddle, pair's complex or molecule with a partly filled d shell, where ωB97X-D3(BJ) finds that lower. Those states were tested for stability only in that functional, from which the others start. The d⁰ molecules of Cr, Ru and Os were tested too, unless a doubt says otherwise, but are taken as open shells only where all four functionals prefer that by 8 kJ/mol or more, since exact exchange favours it. Other singlet molecules are restricted and untested. r²SCAN has no exact exchange, and usually puts barriers too low. Spin–orbit coupling is left out, but for the levels of free O, OH and halogen atoms, which are from separate first-order PBE0 runs in our DFT code.", "CCSD(T)": "On restricted Hartree–Fock orbitals with a frozen core, in def2-TZVPP, plus MP2's change on going to def2-QZVPP. It isn't extrapolated to a complete basis. Transition metals' outer s and p shells, and the d shells of Ga to Br and In to I, are correlated in these valence bases with no counterpoise correction, which overbinds their saddles and complexes (by up to 26 kJ/mol, or 39%, in a few tests in MP2).", "thermal_terms": "Ideal gases at 1 bar, of rigid rotors with unscaled harmonic vibrations, each in one conformer. The entropy of modes under about 100 cm⁻¹ is damped by Grimme's formula. All the methods share these terms."}, "known_errors": ["Against measurements on small molecules, ωB97M-V missed three of our five marks. Its reaction enthalpies are off by 7 kJ/mol on average (8%) in 27 cases with no transition metal, which passed, and by 20 (24%) in 14 with one, which missed. Its 16 rates of abstraction are off threefold on average, which passed. Its 12 other rates are off twentyfold, and their changes between like cases by 106%, which missed. The worst are its only two of transition metals: Ti(NMe2)4 with NH3 is ten million times too slow, for no known reason, and Fe(CO)4 with H2, which changes spin, 20,000 times too fast. Its 20 activation energies are off by 7 kJ/mol (42%), which missed. In that order CCSD(T), which lacks that Ti case, is off by 6%, 16%, elevenfold, eightfold and 21%. Four more cases have no calculated rate. Nearly all the rates are of silanes and germanes, and none is of Mo, W, Ru, Rh or Ir, nor of an exchange between centres, a silylation, an addition to an oxo or a transfer of O.", "In 47 random cases with a rate, most of them small, a separate search from other random starts gave one over ten times higher in 1 (2%), by 300,000 times, and over ten times lower in 2.", "DFT refines only the potential's lowest saddle for a stage, unless that fails. "], "molecules": {"RhH(CO)4": {"spin": "singlet", "reacting_bonds": ["Rh–H 1.58 Å, order 0.78"], "charges_e": ["Rh +0.16"], "dipole_D": 0.74, "symmetry_number": 3}, "HCOOH": {"spin": "singlet", "reacting_bonds": ["H–O 0.97 Å, order 0.95"], "dipole_D": 1.52, "symmetry_number": 1}, "Rh(HCOO)(CO)4": {"spin": "singlet", "reacting_bonds": ["Rh–O 2.04 Å, order 0.56; summed over that group's 2 donor atoms, 0.62"], "charges_e": ["Rh +0.27"], "dipole_D": 3.27, "symmetry_number": 1}, "H2": {"spin": "singlet", "reacting_bonds": ["H–H 0.76 Å, order 1.00"], "dipole_D": 0.0, "symmetry_number": 2}}, "reaction_enthalpy_at_298_K_kJ_mol": {"ωB97M-V": 48.0, "PW6B95-D3(BJ)": 45.4, "PBE0-D3(BJ)": 61.6, "r²SCAN-D4": 46.2, "CCSD(T)": 50.4, "range": "16.2 kJ/mol, 32% of their mean size", "signs": "agree"}, "of_which_zero_point_kJ_mol": -21.2, "reaction_entropy_at_298_K_J_mol_K": -38.1, "ωB97M-V_reaction_free_energy_at_1_bar_kJ_mol": {"100 °C": 62.7, "200 °C": 66.6, "300 °C": 70.2, "400 °C": 73.6}, "paths": [{"whole_spin": "singlet", "tries": 328, "path": "None was found, which doesn't show that the reaction is slow."}], "run_times": ["search over shapes, conformers and spins, with the learned potential OrbMol-v2, 4 runs (2 to 13 atoms): 12 to 98 s each on 4 vCPUs (AMD EPYC, Intel Xeon).", "ωB97X-D3(BJ) relaxations and vibrations, and single points in four functionals, in PySCF (10 atoms): 770 s on 8 vCPUs (AMD EPYC).", "ωB97X-D3(BJ) relaxations and vibrations, and single points in four functionals, in PySCF, 2 runs (2 to 5 atoms): 8 to 63 s each on 4 vCPUs (AMD EPYC).", "ωB97X-D3(BJ) relaxations and vibrations, and single points in four functionals, in PySCF (13 atoms): 1,468 s on 16 vCPUs (AMD EPYC).", "search for a reaction's path, with the learned potential OrbMol-v2, 3 runs (15 atoms): 400 to 1,150 s each on 16 vCPUs (AMD EPYC, Intel Xeon).", "CCSD(T) in a triple-zeta basis, and MP2 in that and a quadruple-zeta one, in PySCF (10 atoms): 1,965 s on 16 vCPUs (AMD EPYC).", "CCSD(T) in a triple-zeta basis, and MP2 in that and a quadruple-zeta one, in PySCF, 2 runs (2 to 5 atoms): 4 to 26 s each on 4 vCPUs (AMD EPYC).", "CCSD(T) in a triple-zeta basis, and MP2 in that and a quadruple-zeta one, in PySCF (13 atoms): 5,183 s on 32 vCPUs (AMD EPYC)."]}